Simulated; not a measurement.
{"formula": "Bi6ZrO8(PO4)2", "space_group": "C2", "property": "infrared spectrum", "method": {"name": "r²SCAN, from the harmonic vibrations at Γ and the Born charges", "program": "dft", "known_error": "In our tests of r²SCAN on 200 measured infrared and Raman lines of 41 crystals, half of the frequencies were within 1.6% and nine in ten within 7%, soft ones worst, but no intensity was compared with a measurement."}, "notes": ["By symmetry, the optical modes are 35A + 37B, seen in both Raman and infrared spectra.", "Only a few kinds of bond are examined in naming a mode's motion, so it may also stretch others.", "The lines are at their harmonic, transverse frequencies. Stability away from Γ wasn't calculated. Intensities are areas, averaged over directions and for a mole of the formula as it's written. A relative one has the largest as 100. Brackets give the direction of the field that is absorbed. Only the main shares of the kinetic energy are given.", "r²SCAN can greatly overstate the polar distortion of a salt of Pb or Bi, and the frequencies and the static permittivity may then be well off.", "The values leave out spin–orbit coupling.", "The remaining notes are on the crystal's structure and ground state.", "With spin–orbit coupling a gap in r²SCAN is usually too narrow, so it needn't be nearer the real one than the gap without."], "caution": "Some of these results are doubtful; see the notes after them.", "values": {"infrared_active_lines": 72, "strongest_line_cm-1": 890, "its_intensity_km_per_mol": 2878, "total_intensity_km_per_mol": 26726, "highest_polar_longitudinal_frequency_cm-1": 1164, "lines": [{"frequency_cm-1": 40, "symmetry": "A (∥ b)", "relative_intensity": 8, "raman_active": true, "kinetic_energy": "Bi 53%, O 25%"}, {"frequency_cm-1": 48, "symmetry": "B (⊥ b)", "relative_intensity": 3, "raman_active": true, "kinetic_energy": "Bi 50%, O 45%"}, {"frequency_cm-1": 59, "symmetry": "B (⊥ b)", "relative_intensity": 2, "raman_active": true, "kinetic_energy": "Bi 81%"}, {"frequency_cm-1": 61, "symmetry": "B (⊥ b)", "relative_intensity": 7, "raman_active": true, "kinetic_energy": "O 56%, Bi 32%"}, {"frequency_cm-1": 71, "symmetry": "A (∥ b)", "relative_intensity": 0, "raman_active": true, "kinetic_energy": "Bi 86%"}, {"frequency_cm-1": 72, "symmetry": "B (⊥ b)", "relative_intensity": 12, "raman_active": true, "kinetic_energy": "Bi 67%, O 18%"}, {"frequency_cm-1": 72, "symmetry": "A (∥ b)", "relative_intensity": 0, "raman_active": true, "kinetic_energy": "Bi 88%"}, {"frequency_cm-1": 81, "symmetry": "A (∥ b)", "relative_intensity": 1, "raman_active": true, "kinetic_energy": "Bi 92%"}, {"frequency_cm-1": 83, "symmetry": "B (⊥ b)", "relative_intensity": 5, "raman_active": true, "kinetic_energy": "Bi 73%, O 20%"}, {"frequency_cm-1": 85, "symmetry": "A (∥ b)", "relative_intensity": 6, "raman_active": true, "kinetic_energy": "Bi 72%, O 22%"}, {"frequency_cm-1": 87, "symmetry": "B (⊥ b)", "relative_intensity": 1, "raman_active": true, "kinetic_energy": "Bi 76%, O 20%"}, {"frequency_cm-1": 96, "symmetry": "B (⊥ b)", "relative_intensity": 5, "raman_active": true, "kinetic_energy": "Bi 78%, O 18%"}, {"frequency_cm-1": 102, "symmetry": "B (⊥ b)", "relative_intensity": 23, "raman_active": true, "kinetic_energy": "O 72%, Bi 17%"}, {"frequency_cm-1": 105, "symmetry": "A (∥ b)", "relative_intensity": 1, "raman_active": true, "kinetic_energy": "Bi 58%, O 34%"}, {"frequency_cm-1": 111, "symmetry": "B (⊥ b)", "relative_intensity": 21, "raman_active": true, "kinetic_energy": "O 53%, Bi 31%"}, {"frequency_cm-1": 116, "symmetry": "A (∥ b)", "relative_intensity": 0, "raman_active": true, "kinetic_energy": "O 57%, Bi 25%, P 18%", "motion": "shifts PO₄ groups"}, {"frequency_cm-1": 119, "symmetry": "A (∥ b)", "relative_intensity": 1, "raman_active": true, "kinetic_energy": "O 62%, Bi 33%"}, {"frequency_cm-1": 130, "symmetry": "A (∥ b)", "relative_intensity": 8, "raman_active": true, "kinetic_energy": "O 61%, Bi 31%"}, {"frequency_cm-1": 132, "symmetry": "B (⊥ b)", "relative_intensity": 2, "raman_active": true, "kinetic_energy": "O 74%, Bi 18%", "motion": "turns PO₄ groups"}, {"frequency_cm-1": 136, "symmetry": "B (⊥ b)", "relative_intensity": 0, "raman_active": true, "kinetic_energy": "Bi 89%"}, {"frequency_cm-1": 141, "symmetry": "A (∥ b)", "relative_intensity": 0, "raman_active": true, "kinetic_energy": "Bi 72%, O 27%"}, {"frequency_cm-1": 148, "symmetry": "A (∥ b)", "relative_intensity": 0, "raman_active": true, "kinetic_energy": "O 50%, Bi 49%"}, {"frequency_cm-1": 155, "symmetry": "B (⊥ b)", "relative_intensity": 0, "raman_active": true, "kinetic_energy": "Bi 85%"}, {"frequency_cm-1": 168, "symmetry": "A (∥ b)", "relative_intensity": 0, "raman_active": true, "kinetic_energy": "O 57%, Bi 43%"}, {"frequency_cm-1": 171, "symmetry": "B (⊥ b)", "relative_intensity": 1, "raman_active": true, "kinetic_energy": "O 77%"}, {"frequency_cm-1": 172, "symmetry": "A (∥ b)", "relative_intensity": 0, "raman_active": true, "kinetic_energy": "Bi 78%, O 21%"}, {"frequency_cm-1": 204, "symmetry": "A (∥ b)", "relative_intensity": 0, "raman_active": true, "kinetic_energy": "O 78%"}, {"frequency_cm-1": 211, "symmetry": "B (⊥ b)", "relative_intensity": 24, "raman_active": true, "kinetic_energy": "O 76%"}, {"frequency_cm-1": 228, "symmetry": "A (∥ b)", "relative_intensity": 10, "raman_active": true, "kinetic_energy": "O 72%, Bi 15%"}, {"frequency_cm-1": 237, "symmetry": "B (⊥ b)", "relative_intensity": 31, "raman_active": true, "kinetic_energy": "O 79%"}, {"frequency_cm-1": 249, "symmetry": "A (∥ b)", "relative_intensity": 32, "raman_active": true, "kinetic_energy": "Zr 50%, O 42%"}, {"frequency_cm-1": 257, "symmetry": "B (⊥ b)", "relative_intensity": 29, "raman_active": true, "kinetic_energy": "O 83%"}, {"frequency_cm-1": 265, "symmetry": "B (⊥ b)", "relative_intensity": 22, "raman_active": true, "kinetic_energy": "Zr 50%, O 43%"}, {"frequency_cm-1": 277, "symmetry": "A (∥ b)", "relative_intensity": 0, "raman_active": true, "kinetic_energy": "O 93%"}, {"frequency_cm-1": 279, "symmetry": "B (⊥ b)", "relative_intensity": 1, "raman_active": true, "kinetic_energy": "O 85%"}, {"frequency_cm-1": 289, "symmetry": "A (∥ b)", "relative_intensity": 18, "raman_active": true, "kinetic_energy": "O 96%"}, {"frequency_cm-1": 289, "symmetry": "B (⊥ b)", "relative_intensity": 0, "raman_active": true, "kinetic_energy": "O 77%, Zr 18%"}, {"frequency_cm-1": 304, "symmetry": "A (∥ b)", "relative_intensity": 75, "raman_active": true, "kinetic_energy": "O 91%"}, {"frequency_cm-1": 334, "symmetry": "B (⊥ b)", "relative_intensity": 19, "raman_active": true, "kinetic_energy": "O 96%"}, {"frequency_cm-1": 354, "symmetry": "B (⊥ b)", "relative_intensity": 42, "raman_active": true, "kinetic_energy": "O 95%"}, {"frequency_cm-1": 364, "symmetry": "A (∥ b)", "relative_intensity": 17, "raman_active": true, "kinetic_energy": "O 98%"}, {"frequency_cm-1": 375, "symmetry": "B (⊥ b)", "relative_intensity": 0, "raman_active": true, "kinetic_energy": "O 97%", "motion": "bends PO₄ groups"}, {"frequency_cm-1": 382, "symmetry": "A (∥ b)", "relative_intensity": 3, "raman_active": true, "kinetic_energy": "O 99%"}, {"frequency_cm-1": 394, "symmetry": "A (∥ b)", "relative_intensity": 5, "raman_active": true, "kinetic_energy": "O 99%", "motion": "bends PO₄ groups"}, {"frequency_cm-1": 396, "symmetry": "B (⊥ b)", "relative_intensity": 2, "raman_active": true, "kinetic_energy": "O 97%"}, {"frequency_cm-1": 408, "symmetry": "A (∥ b)", "relative_intensity": 0, "raman_active": true, "kinetic_energy": "O 99%", "motion": "bends PO₄ groups"}, {"frequency_cm-1": 415, "symmetry": "B (⊥ b)", "relative_intensity": 12, "raman_active": true, "kinetic_energy": "O 96%"}, {"frequency_cm-1": 426, "symmetry": "B (⊥ b)", "relative_intensity": 8, "raman_active": true, "kinetic_energy": "O 98%"}, {"frequency_cm-1": 439, "symmetry": "B (⊥ b)", "relative_intensity": 64, "raman_active": true, "kinetic_energy": "O 92%"}, {"frequency_cm-1": 457, "symmetry": "A (∥ b)", "relative_intensity": 4, "raman_active": true, "kinetic_energy": "O 99%"}, {"frequency_cm-1": 464, "symmetry": "B (⊥ b)", "relative_intensity": 62, "raman_active": true, "kinetic_energy": "O 94%"}, {"frequency_cm-1": 476, "symmetry": "A (∥ b)", "relative_intensity": 0, "raman_active": true, "kinetic_energy": "O 99%"}, {"frequency_cm-1": 510, "symmetry": "A (∥ b)", "relative_intensity": 0, "raman_active": true, "kinetic_energy": "O 86%"}, {"frequency_cm-1": 520, "symmetry": "B (⊥ b)", "relative_intensity": 3, "raman_active": true, "kinetic_energy": "O 88%"}, {"frequency_cm-1": 525, "symmetry": "A (∥ b)", "relative_intensity": 1, "raman_active": true, "kinetic_energy": "O 89%"}, {"frequency_cm-1": 530, "symmetry": "B (⊥ b)", "relative_intensity": 6, "raman_active": true, "kinetic_energy": "O 72%, P 26%", "motion": "bends PO₄ groups"}, {"frequency_cm-1": 552, "symmetry": "B (⊥ b)", "relative_intensity": 2, "raman_active": true, "kinetic_energy": "O 86%", "motion": "bends PO₄ groups"}, {"frequency_cm-1": 553, "symmetry": "A (∥ b)", "relative_intensity": 0, "raman_active": true, "kinetic_energy": "O 79%, P 20%", "motion": "bends PO₄ groups"}, {"frequency_cm-1": 563, "symmetry": "A (∥ b)", "relative_intensity": 3, "raman_active": true, "kinetic_energy": "O 88%", "motion": "bends PO₄ groups"}, {"frequency_cm-1": 564, "symmetry": "B (⊥ b)", "relative_intensity": 7, "raman_active": true, "kinetic_energy": "O 90%"}, {"frequency_cm-1": 580, "symmetry": "B (⊥ b)", "relative_intensity": 0, "raman_active": true, "kinetic_energy": "O 60%, P 38%", "motion": "bends PO₄ groups"}, {"frequency_cm-1": 584, "symmetry": "A (∥ b)", "relative_intensity": 3, "raman_active": true, "kinetic_energy": "O 57%, P 39%", "motion": "bends PO₄ groups"}, {"frequency_cm-1": 603, "symmetry": "B (⊥ b)", "relative_intensity": 2, "raman_active": true, "kinetic_energy": "O 93%"}, {"frequency_cm-1": 656, "symmetry": "A (∥ b)", "relative_intensity": 7, "raman_active": true, "kinetic_energy": "O 97%", "motion": "stretches Zr–O"}, {"frequency_cm-1": 890, "symmetry": "A (∥ b)", "relative_intensity": 100, "raman_active": true, "kinetic_energy": "O 65%, P 35%", "motion": "stretches P–O antisymmetrically"}, {"frequency_cm-1": 892, "symmetry": "B (⊥ b)", "relative_intensity": 5, "raman_active": true, "kinetic_energy": "O 69%, P 31%", "motion": "stretches P–O antisymmetrically"}, {"frequency_cm-1": 947, "symmetry": "B (⊥ b)", "relative_intensity": 45, "raman_active": true, "kinetic_energy": "O 85%", "motion": "stretches P–O"}, {"frequency_cm-1": 973, "symmetry": "A (∥ b)", "relative_intensity": 0, "raman_active": true, "kinetic_energy": "O 94%", "motion": "stretches P–O"}, {"frequency_cm-1": 983, "symmetry": "B (⊥ b)", "relative_intensity": 50, "raman_active": true, "kinetic_energy": "O 71%, P 28%", "motion": "stretches P–O"}, {"frequency_cm-1": 1024, "symmetry": "A (∥ b)", "relative_intensity": 0, "raman_active": true, "kinetic_energy": "O 67%, P 33%", "motion": "stretches P–O antisymmetrically"}, {"frequency_cm-1": 1112, "symmetry": "A (∥ b)", "relative_intensity": 0, "raman_active": true, "kinetic_energy": "O 56%, P 44%", "motion": "stretches P–O antisymmetrically"}, {"frequency_cm-1": 1117, "symmetry": "B (⊥ b)", "relative_intensity": 98, "raman_active": true, "kinetic_energy": "O 57%, P 43%", "motion": "stretches P–O antisymmetrically"}]}, "structure": {"cell": {"a": 15.544, "b": 5.476, "c": 11.421, "beta": 132.69}, "sites": [["Bi", "4c", 0.0088, 0, 0.35], ["Bi", "4c", 0.1649, 0.4969, 0.6778], ["Bi", "4c", 0.1795, 0.5591, 0.0169], ["Zr", "2a", 0, 0.9924, 0], ["P", "4c", 0.1341, 0.4889, 0.2798], ["O", "2b", 0, 0.2511, 0.5], ["O", "2b", 0, 0.7656, 0.5], ["O", "4c", 0.0508, 0.7039, 0.1678], ["O", "4c", 0.0708, 0.2521, 0.175], ["O", "4c", 0.1402, 0.474, 0.4174], ["O", "4c", 0.1463, 0.7383, 0.8187], ["O", "4c", 0.1473, 0.232, 0.8144], ["O", "4c", 0.153, 0.9319, 0.0577], ["O", "4c", 0.2501, 0.5139, 0.3198]], "relaxed_in": "r²SCAN", "starting_structure": "a guess, made by putting other elements into another crystal's structure, and relaxing or resizing it with learned potentials"}, "ground_state": {"method": "r²SCAN", "program": "dft", "energy_above_hull_meV_per_atom": 0, "magnetic_order": "none"}, "notes_on_the_results": {"notes": ["The second strongest line, at 1117 cm⁻¹, is 98% as strong as the strongest, so a small error could make them change places.", "The Born charges, as means over directions and each element's atoms, are 4.30 for Bi, 5.73 for Zr, 4.19 for P and −2.49 for O. A line's dipole needn't follow from the mean Born charges, since their principal values run from 3.23 to 5.71 for Bi, from 4.64 to 7.08 for Zr and from −4.31 to −1.33 for O.", "The remaining notes are on the crystal's structure and ground state.", "Without spin–orbit coupling, a wide gap in r²SCAN of an oxide of Bi is typically within about 10% of the measured edge of absorption."]}, "run_times": {"this_property": ["r²SCAN DFPT Γ-point phonons, permittivity and Born charges with their ground state (25 atoms, 24 k-points, further k-points of its own for the field's response): 2.2 min on 16 vCPUs (Intel Xeon).", "r²SCAN DFPT Γ-point phonons with their ground state (25 atoms, 108 k-points): 4.9 min on 16 vCPUs (Intel Xeon).", "Together these used 1.9 vCPU-hours."]}}